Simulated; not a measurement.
{"material": "P6₃/mmc Tm(10-10) on I4₁/a SrMoO₄(001)", "family": "metals on semiconductors and insulators", "design": {"substrate": "SrMoO4", "film": "Tm", "fit": 1}, "method": "One abrupt interface between two stoichiometric slabs in vacuum, at 0 K, with the film strained to the substrate. The bulk runs that line the slabs up are on that build too, but HSE06's edges are from an earlier one, and keep the places that they have there against the middle of r²SCAN+rVV10's gap. Indices are on the axes of each space group's standard setting. Each crystal was relaxed beforehand in r²SCAN+rVV10 in VASP. The learned potential PET-MAD ranked its faces and endings, and with D3 chose the arrangement, and but for magnetic metals and some other magnets set the film's thinning and inner displacements and each slab's far face, which DFT holds as they are. On earlier builds of our DFT code (PAW, 480 eV, dipole correction), r²SCAN+rVV10 first relaxed up to 6 Å on each side of the interface, and the same atoms of each slab alone, for up to three pairs of endings. The values are those of the pair with the highest work of separation less the cost of its two cuts, which is the potential's less what the bare slabs gain in DFT. Band edges are those of the unstrained bulk crystals in HSE06, plus any spin–orbit shift, lined up by the atoms' potentials in each slab's middle, and followed to the interface along any field there. The spin–orbit shifts of SrMoO₄ are from r²SCAN in VASP.", "check_against_measurements": {"summary": "The barriers were compared with published measurements on 249 pairs, whatever face was measured and with a pair's two barriers related by its measured gap, and were 0.45 eV off for electrons and 0.53 for holes (root mean square), with the largest misses on wide gaps. Their differences between two substrates under one metal beat predicting none, though for electrons only narrowly without the gaps of over 5 eV, but those between two metals on one substrate didn't: they were 0.44 eV off against 0.38, though 70% of those measured at 0.2 eV or more had the right sign. The works were compared with those of 62 pairs, mostly from liquid drops on ceramics or glass and then raised by 28% (the median by which the solid metals' calculated surface energies exceed their liquids' measured surface tensions), and were 0.76 J/m² too high on average, most of all on nitrides, SiC and diamond, and their differences were worse than predicting none (1.04 against 0.54 J/m²). The dipole is unchecked. Where two metals' barriers were calculated to differ by 0.65 eV or more, the measured difference was typically a third of that, so a ranking of metals is the calculation's, and may not hold in real contacts. The 25 electron barriers that were calculated at 0.6 eV or less, with 1.5 eV or more for holes, were 0.5 eV too low on average. About a fifth of the library was added after this comparison: most of its magnets, ordered alloys and semimetals, every crystal of over 24 atoms, and those with Pr, Nd or a noble gas. Eleven electron barriers with those metals, seven of them Cr's, were then 0.77 eV off, or 0.43 without Cr on BN, which was 2.2 eV too low. Three more were stopped unfinished.", "properties": {"electron barrier": {"bar": "missed, with an error in a change of substrate of 0.63 eV, against a bar of 0.40 and 1.31 for predicting no change", "least_change_taken_as_resolved": "0.65 eV"}, "hole barrier": {"bar": "missed, with an error in a change of substrate of 0.80 eV, against a bar of 0.40 and 1.71 for predicting no change", "least_change_taken_as_resolved": "0.8 eV"}}, "failed": {"a barrier's change between two metals on one substrate": "an error of 0.44 eV, against a bar of 0.40 and 0.38 for predicting no change", "work of separation": "an error in a change of 1.04 J/m², against a bar of 0.45 and 0.54 for predicting no change"}}, "known_limit": "Against measurements of liquid metals on crystals with a gap, this method's works of separation did worse than predicting no change. They are those of ideal, clean faces, and can be many times the measured ones, above all on diamond, SiC and nitrides. Our DFT code often warns that a k-mesh, which is shifted off Γ, lacks the crystal's symmetry. For 107 bulk crystals with that warning, the HSE06 gaps were within 0.1 eV of VASP's. Its effect on the slabs is untested.", "warnings": ["Nothing tests how far the two crystals would react in time, or whether this interface could be grown. Other faces, endings or oxygen contents can give very different values."], "caution": "Some of these results are doubtful; see the notes after them.", "substrate": {"formula": "SrMoO4", "space_group": "I4_1/a", "lattice_lengths_A": [5.392, 5.392, 11.893], "face": "(001)", "cells_in_the_ending": 1, "outer_planes_before_relaxing": "O₂, SrMo at 1.0 Å, O₂ at 2.0 Å, O₂ at 3.0 Å", "on_the_relaxed_bare_face": "each element's outermost atom lies at a depth of 0.0 Å for O, 1.0 Å for Sr and 1.0 Å for Mo", "hse06_gap_eV": 5.18, "r2scan_rvv10_gap_without_spin_orbit_coupling_eV": 4.1, "spin_orbit_coupling_included": true, "bare_ionisation_energy_eV": 8.18, "bare_electron_affinity_eV": 2.99}, "film": {"formula": "Tm", "space_group": "P6_3/mmc", "lattice_lengths_A": [3.548, 3.548, 5.491], "face": "(10-10)", "cells_in_the_ending": 1, "outer_planes_before_relaxing": "Tm, Tm at 1.0 Å", "note": "The lattice lengths are the unstrained crystal's, and the bare levels the strained film's.", "bare_work_function_eV": 3.57}, "fit": "3 cells of Tm(10-10) on 2 of SrMoO₄(001), with [0001] along [100], in 58.1 Å² and 108 atoms; the film is strained by +1.3% and −1.8% in the plane and +0.1% along its normal", "values": {"electron_barrier_eV": 0.49, "hole_barrier_eV": 4.69, "work_of_separation_J_per_m2": 2.44, "shortest_distance_across_A": 2.05, "interface_dipole_eV": 0.09}, "standard_errors": {}, "definitions": {"electron_barrier_eV": "The substrate's conduction edge less the Fermi level.", "hole_barrier_eV": "The Fermi level less the substrate's valence edge.", "work_of_separation_J_per_m2": "The energy to part the interface into two relaxed slabs, with the film still strained.", "shortest_distance_across_A": "The shortest distance between an atom of the substrate and one of the film.", "interface_dipole_eV": "How far joining raises the film's levels against the substrate's, from where a common vacuum level puts them."}, "search": ["the learned potential PET-MAD, with D3's dispersion, relaxed 32 placings, and has a work of separation of 2.28 J/m² for this one", "SrMoO₄ ends, before relaxing and in one cell of its face, in O₂, SrMo at 1.0 Å, O₂ at 2.0 Å, O₂ at 3.0 Å", "Tm ends, before relaxing and in one cell of its face, in Tm, Tm at 1.0 Å", "the potential has no spin, and was given Y in place of Tm"], "other_endings": [], "bonding": "shortest distance across 2.05 Å (Tm–O, the film's atom first); contacts within 1.17 times their covalent radii and 0.7 Å of both atoms' shortest: Tm–O 29.2 per nm² at 2.05–2.38 Å, Tm–Mo 3.4 per nm² at 2.71–2.76 Å", "structure": {"cell_A": [[5.392, 0.0, 0.0], [0.0, 10.783, 0.0], [0.0, 0.0, 44.8]], "symbols": "O O Sr Mo O O O O Sr Mo O O O O Sr Mo O O O O Sr Mo O O O O Sr Mo O O O O Sr Mo O O O O Sr Mo O O O O Sr Mo O O O O Sr Mo O O O O Sr Mo O O O O Sr Mo O O O O Sr Mo O O O O Sr Mo O O O O Sr Mo O O Tm Tm Tm Tm Tm Tm Tm Tm Tm Tm Tm Tm Tm Tm Tm Tm Tm Tm Tm Tm Tm Tm Tm Tm", "substrate_atoms": 84, "positions_from_the_learned_potential_A": [[0.83, 4.21, 6.51], [4.55, 1.18, 6.51], [2.69, 2.7, 7.48], [5.39, 5.39, 7.5], [4.1, 4.54, 8.42], [1.29, 0.85, 8.42], [1.27, 3.49, 9.44], [4.12, 1.9, 9.43], [2.69, 5.39, 10.4], [5.39, 2.7, 10.39], [4.63, 3.95, 11.38], [0.76, 1.44, 11.38], [3.46, 1.42, 12.4], [1.93, 3.97, 12.4], [5.39, 5.39, 13.38], [2.7, 2.7, 13.38], [1.42, 1.93, 14.36], [3.97, 3.46, 14.36], [3.97, 0.76, 15.38], [1.42, 4.63, 15.38], [5.39, 2.7, 16.36], [2.7, 5.39, 16.36], [1.93, 1.27, 17.34], [3.46, 4.12, 17.34], [0.76, 4.12, 18.35], [4.63, 1.27, 18.35], [2.7, 2.7, 19.33], [5.39, 5.39, 19.33], [4.12, 4.63, 20.31], [1.27, 0.76, 20.31], [1.15, 3.49, 21.36], [4.05, 1.98, 21.41], [2.74, 5.31, 22.25], [5.38, 2.63, 22.38], [4.43, 3.63, 23.62], [0.71, 1.18, 23.11], [4.25, 1.93, 26.26], [1.7, 3.72, 24.04], [0.15, 10.76, 25.09], [2.96, 2.81, 24.95], [1.72, 2.06, 26.46], [5.31, 4.2, 27.45], [0.83, 9.61, 6.51], [4.55, 6.58, 6.51], [2.69, 8.09, 7.48], [5.39, 0.0, 7.5], [4.1, 9.93, 8.42], [1.29, 6.24, 8.42], [1.27, 8.88, 9.44], [4.12, 7.3, 9.43], [2.69, 0.0, 10.4], [5.39, 8.09, 10.39], [4.63, 9.35, 11.38], [0.76, 6.83, 11.38], [3.46, 6.82, 12.4], [1.93, 9.36, 12.4], [5.39, 10.78, 13.38], [2.7, 8.09, 13.38], [1.42, 7.33, 14.36], [3.97, 8.85, 14.36], [3.97, 6.15, 15.38], [1.42, 10.02, 15.38], [5.39, 8.09, 16.36], [2.7, 10.78, 16.36], [1.93, 6.66, 17.34], [3.46, 9.51, 17.34], [0.76, 9.51, 18.35], [4.63, 6.66, 18.35], [2.7, 8.09, 19.33], [5.39, 10.78, 19.33], [4.12, 10.02, 20.31], [1.27, 6.15, 20.31], [1.25, 8.88, 21.44], [4.12, 7.3, 21.32], [2.74, 10.75, 22.25], [0.0, 7.99, 22.32], [4.61, 9.17, 23.47], [0.89, 6.72, 23.18], [3.7, 6.76, 24.17], [2.48, 10.07, 24.97], [0.22, 5.4, 25.19], [3.11, 8.21, 25.03], [1.59, 7.42, 26.0], [4.19, 9.11, 26.76], [0.14, 3.92, 38.29], [2.84, 2.12, 37.14], [0.14, 5.72, 35.16], [2.84, 3.92, 34.06], [0.15, 3.89, 32.0], [2.86, 2.11, 30.71], [0.16, 5.58, 29.03], [3.06, 3.79, 27.49], [0.14, 7.51, 38.29], [2.84, 5.71, 37.14], [0.14, 9.31, 35.16], [2.84, 7.51, 34.06], [0.12, 7.56, 31.96], [2.84, 5.72, 30.93], [0.05, 9.25, 28.65], [2.82, 7.52, 27.75], [0.14, 0.32, 38.29], [2.84, 9.31, 37.14], [0.14, 2.12, 35.16], [2.84, 0.32, 34.06], [0.14, 0.33, 31.92], [2.8, 9.33, 30.83], [0.27, 2.1, 28.14], [2.92, 0.23, 27.07]], "relaxed_positions_A": [[0.83, 4.21, 6.51], [4.55, 1.18, 6.51], [2.69, 2.7, 7.48], [5.39, 5.39, 7.5], [4.1, 4.54, 8.42], [1.29, 0.85, 8.42], [1.27, 3.49, 9.44], [4.12, 1.9, 9.43], [2.69, 5.39, 10.4], [5.39, 2.7, 10.39], [4.63, 3.95, 11.38], [0.76, 1.44, 11.38], [3.46, 1.42, 12.4], [1.93, 3.97, 12.4], [5.39, 5.39, 13.38], [2.7, 2.7, 13.38], [1.42, 1.93, 14.36], [3.97, 3.46, 14.36], [3.97, 0.76, 15.38], [1.42, 4.63, 15.38], [5.39, 2.7, 16.36], [2.7, 5.39, 16.36], [1.93, 1.27, 17.34], [3.46, 4.12, 17.34], [0.76, 4.12, 18.35], [4.63, 1.27, 18.35], [2.7, 2.7, 19.33], [5.39, 5.39, 19.33], [4.12, 4.63, 20.31], [1.27, 0.76, 20.31], [1.22, 3.48, 21.37], [4.08, 1.92, 21.24], [2.72, 5.33, 22.34], [5.36, 2.58, 22.27], [4.42, 3.57, 23.49], [0.71, 1.16, 23.04], [4.34, 1.86, 26.43], [1.83, 3.71, 24.18], [0.36, 10.79, 25.09], [2.96, 2.47, 24.88], [1.75, 1.94, 26.49], [5.27, 4.16, 27.36], [0.83, 9.61, 6.51], [4.55, 6.58, 6.51], [2.69, 8.09, 7.48], [5.39, 0.0, 7.5], [4.1, 9.93, 8.42], [1.29, 6.24, 8.42], [1.27, 8.88, 9.44], [4.12, 7.3, 9.43], [2.69, 0.0, 10.4], [5.39, 8.09, 10.39], [4.63, 9.35, 11.38], [0.76, 6.83, 11.38], [3.46, 6.82, 12.4], [1.93, 9.36, 12.4], [5.39, 10.78, 13.38], [2.7, 8.09, 13.38], [1.42, 7.33, 14.36], [3.97, 8.85, 14.36], [3.97, 6.15, 15.38], [1.42, 10.02, 15.38], [5.39, 8.09, 16.36], [2.7, 10.78, 16.36], [1.93, 6.66, 17.34], [3.46, 9.51, 17.34], [0.76, 9.51, 18.35], [4.63, 6.66, 18.35], [2.7, 8.09, 19.33], [5.39, 10.78, 19.33], [4.12, 10.02, 20.31], [1.27, 6.15, 20.31], [1.28, 8.87, 21.38], [4.05, 7.3, 21.38], [2.76, 10.77, 22.24], [0.05, 7.97, 22.3], [4.45, 9.09, 23.39], [0.71, 6.55, 23.16], [3.44, 7.0, 25.07], [3.11, 11.04, 24.83], [0.05, 5.21, 25.09], [3.16, 8.95, 24.96], [1.77, 9.14, 26.62], [4.31, 9.27, 26.69], [0.33, 3.87, 37.73], [3.03, 2.07, 36.58], [0.34, 5.67, 34.6], [3.03, 3.87, 33.5], [0.34, 3.85, 31.54], [3.02, 2.04, 30.49], [0.37, 5.63, 28.7], [3.15, 3.66, 27.36], [0.33, 7.46, 37.73], [3.03, 5.66, 36.58], [0.34, 9.26, 34.6], [3.03, 7.46, 33.5], [0.33, 7.49, 31.53], [3.04, 5.69, 30.49], [0.37, 9.1, 28.24], [3.05, 7.39, 27.17], [0.33, 0.27, 37.73], [3.03, 9.26, 36.58], [0.34, 2.07, 34.6], [3.03, 0.27, 33.5], [0.33, 0.27, 31.32], [3.03, 9.26, 30.53], [0.34, 2.13, 28.09], [3.04, 0.23, 27.14]], "largest_force_eV_per_A": 0.075}, "notes_on_the_results": {"warnings": ["The joined cell has rearranged, moving an atom of O in SrMoO₄ by 2.4 Å, and another search could end elsewhere.", "The crystals have begun to react or mix, and the values include that. These atoms have lost at least half of their shortest bonds to their own crystal, and are bonded to the other: 1 O of SrMoO₄ (from Mo to Tm).", "The 4f electrons of Tm are held in the core, as for a trivalent atom. The earlier builds, which ran the first relaxations and any first HSE06 run, had pslibrary's PAW files with an added f projector that was set by agreement with VASP."]}, "run_times": ["structure search with the learned potential PET-MAD and D3 (108 atoms): 383 s on 16 vCPUs (AMD EPYC).", "r²SCAN+rVV10 potentials and edges of a bulk crystal in our DFT code (12 atoms): 10 s on 16 vCPUs (Intel Xeon).", "HSE06 band edges of a bulk crystal in our DFT code (12 atoms): 11 s on 16 vCPUs (AMD EPYC).", "r²SCAN+rVV10 relaxation of a slab in our DFT code, 3 runs (24 to 108 atoms): 68 to 1,241 s each on 16 vCPUs (Intel Xeon).", "r²SCAN+rVV10 single point of a slab in our DFT code, 3 runs (24 to 108 atoms): 59 to 250 s each on 16 vCPUs (Intel Xeon).", "r²SCAN+rVV10 single point of a slab in our DFT code, 2 runs (84 to 108 atoms): 69 to 477 s each on 16 vCPUs (AMD EPYC, Intel Xeon).", "r²SCAN+rVV10 single point of a slab in our DFT code (24 atoms): 47 s on 8 vCPUs (AMD EPYC).", "potentials and band edges of a bulk crystal in our DFT code, in r²SCAN+rVV10 (12 atoms): 9 s on 16 vCPUs (Intel Xeon).", "HSE06 band edges of SrMoO₄, at listed points and over the zone, in our DFT code (12 atoms): 20 s on 16 vCPUs (Intel Xeon)."]}